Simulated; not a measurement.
{"formula": "Cm3Si2S8I", "space_group": "C2/c", "property": "orbital make-up of the electronic states", "method": {"name": "r²SCAN, with Löwdin's projections of the states", "program": "our DFT code", "known_error": "In our tests on 61 crystals, our DFT code and VASP agreed within 0.05 eV on a centre and 1 point on a share nine times in ten, but another choice of orbitals often changes a share by 10 to 60% of itself, and typically moves a centre by 0.1 eV, or by 0.3 for an early metal's d and 0.7 for a metal's p."}, "notes": ["Our DFT code projects the states on free atoms' orbitals, made orthogonal by Löwdin's method, and our own script averages over energy, so counts and shares are approximate.", "A shell's centre is the mean energy of the middle 80% of its filled states, over all its element's atoms, and its marks are the means around their 10% and 90% points. Its count includes its share of the bonds, so a formally empty shell has one too.", "Energies are from the valence-band top, and states are counted down to −12 eV, or −17 for Cm 6d, Si 3p, S 3p and I 5p. A shell may have gaps between its marks, so its centre is a mean and needn't be a level. Weight in a distant band can pull a mark far out, and the centre too.", "In reality the 5f states of Cm are much changed by spin–orbit coupling and by correlation, which are left out, so their figures are only a rough guide.", "The shares of the highest filled and the lowest empty state are means over any states that are degenerate with them. Those within 0.3 eV can differ, since a flatter band nearby can outweigh that state.", "The rest of the states lies in shells that aren't named, such as most elements' outer s, or in no orbital, as between the atoms. Most metals' empty p shells aren't projected on, so their neighbours' counts and shares take in part of that weight.", "The d shell of Cm is wide enough to take in part of the neighbours' states, so its weight in the filled states can be too high.", "These states are calculated without spin–orbit coupling, which would split I 5p.", "The remaining notes are on the crystal's structure and ground state.", "Nearly all the compounds of Cm from which the hull is built are copies of like elements' compounds, so a missing competing phase is likelier than usual.", "The gap in r²SCAN is typically 20 to 30% too narrow, by our tests.", "With spin–orbit coupling a gap in r²SCAN is usually too narrow, so it needn't be nearer the real one than the gap without.", "r²SCAN can choose the wrong magnetic order, or give one to a crystal that really has none."], "caution": "The crystal's structure or ground state is in some doubt; see the notes after the results.", "values": {"filled_shells": {"Cm 6d": {"electrons_per_atom": 1.8, "centre_eV": null, "lower_mark_eV": null, "upper_mark_eV": -0.7}, "Cm 5f": {"electrons_per_atom": 7.1, "centre_eV": -2.67, "lower_mark_eV": -2.9, "upper_mark_eV": -2.1}, "Si 3p": {"electrons_per_atom": 2.2, "centre_eV": null, "lower_mark_eV": null, "upper_mark_eV": -2.7}, "S 3p": {"electrons_per_atom": 4.6, "centre_eV": -2.34, "lower_mark_eV": null, "upper_mark_eV": -0.6}, "I 5p": {"electrons_per_atom": 5.3, "centre_eV": -1.19, "lower_mark_eV": -3.1, "upper_mark_eV": -0.3}}, "shares_within_0.3_eV_of_the_valence_band_top_percent": {"S 3p": 60, "I 5p": 30, "Cm 6d": 4, "Cm 5f": 3, "the rest": 3}, "shares_within_0.3_eV_of_the_conduction_band_bottom_percent": {"Cm 5f": 93, "Cm 6d": 2, "S 3p": 1, "the rest": 2}, "shares_of_the_highest_filled_state_percent": {"S 3p": 67, "I 5p": 26, "Cm 6d": 2, "Cm 5f": 2, "the rest": 2}, "shares_of_the_lowest_empty_state_percent": {"Cm 5f": 81, "Cm 6d": 8, "S 3p": 2, "Si 3p": 1, "the rest": 8}, "other_spins_edge_below_the_valence_band_top_eV": 0.04, "other_spins_edge_above_the_conduction_band_bottom_eV": 0.03, "top_and_bottom_have_opposite_spins": true}, "structure": {"cell": {"a": 15.881, "b": 7.767, "c": 10.782, "beta": 98.63}, "sites": [["Cm", "4e", 0, 0.1047, 0.25], ["Cm", "8f", 0.1995, 0.3761, 0.6808], ["Si", "8f", 0.1589, 0.0373, 0.027], ["S", "8f", 0.0684, 0.1589, 0.5378], ["S", "8f", 0.1441, 0.2473, 0.1456], ["S", "8f", 0.1483, 0.0993, 0.8345], ["S", "8f", 0.2181, 0.432, 0.414], ["I", "4e", 0, 0.5165, 0.25]], "relaxed_in": "r²SCAN", "starting_structure": "a guess, made by putting other elements into another crystal's structure, with its cell estimated from like compounds, by learned potentials and a fit to DFT's volumes"}, "ground_state": {"method": "r²SCAN", "program": "our DFT code", "energy_above_hull_meV_per_atom": 0, "magnetic_order": "ferrimagnetic", "kind_of_order_is_decided_in_this_method": false}, "notes_on_the_results": {"notes": ["Part of Cm 6d lies far down, among the s bands, which pull its lower mark down to −12.4 eV, and can pull its centre too, which comes out at −3.79 eV, so neither is given as a value.", "Part of Si 3p lies far down, among the s bands, which pull its lower mark down to −12.5 eV, and can pull its centre too, which comes out at −6.88 eV, so neither is given as a value.", "Part of S 3p lies far down, among the s bands, which pull its lower mark down to −5.0 eV, so that isn't given as a value.", "The remaining notes are on the crystal's structure and ground state.", "The magnetic order is undecided, since the lowest states are too close to rank with confidence."]}, "run_times": {"this_property": ["Our DFT code, r²SCAN single point with density of states (28 atoms, 48 k-points, 384-point k-mesh for the density of states, spin-polarised): 11 min on 16 vCPUs (Intel Xeon)."]}}